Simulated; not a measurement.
{"material": "P-3m1 GeSb₄Te₇(0001) on P6₃/mmc MoSe₂(0001)", "family": "junctions of semiconductors and insulators", "design": {"substrate": "MoSe2", "film": "GeSb4Te7", "fit": 1}, "method": "Our DFT code. r²SCAN+rVV10 with PAW at 480 eV and a dipole correction, on two stoichiometric slabs that meet at one interface, in vacuum. A metal's slab is about 12 Å thick, and another's about 18 to 22 Å, or less in the densest crystals. The learned potential PET-MAD, with D3, thins the strained film, relaxes each slab's far face, and searches the placings of a few stored endings. It moves a magnetic metal, and some other magnets, only as a whole, and those thin as a usual metal does. For up to three pairs of endings, DFT then relaxes up to 6 Å on each side of the interface, with the rest of the film rigid, and the same atoms of each slab alone. The values are those of the pair with the highest work of separation less the cost of its two cuts, which is the potential's less what the bare slabs gain in DFT. Band edges are the unstrained bulk crystals' in HSE06, plus spin–orbit shifts from r²SCAN in VASP where an element is as heavy as Cu (in a magnet, only with Se, Br, Te or I). They are lined up by the atoms' potentials in each slab's middle, and followed to the interface along any field there. Where a metal's carriers enter r²SCAN's own bands, they are read just behind the relaxed atoms. The crystals were relaxed once beforehand in VASP's r²SCAN+rVV10, and PET-MAD ranked their faces.", "check_against_measurements": {"summary": "The valence offsets were compared with published measurements on 103 pairs, whatever face was measured, and the conduction offsets on 40, many of them derived from measured gaps. They were 0.91 and 0.93 eV off (root mean square). Half of the valence offsets were within 0.38 eV, but 19 missed by over 1 eV, and the worst by 3.9 eV. Sorted afterwards, those with a face that is said to be made neutral by a partly filled plane, or with a warning of a field, did no better than predicting no change, and those with a gap of over 6 eV were about 1.2 eV off. The work and the dipole are unchecked. About a fifth of the library was added after this comparison: most of its magnets, ordered alloys and semimetals, every crystal of over 24 atoms, and those with Pr, Nd or a noble gas.", "properties": {"valence offset": {"bar": "missed, with a mean error in a change of 0.92 eV, against a bar of 0.35 and 1.76 for predicting no change", "least_change_taken_as_resolved": "0.95 eV"}, "conduction offset": {"bar": "missed, with a mean error in a change of 0.70 eV, against a bar of 0.35 and 1.42 for predicting no change", "least_change_taken_as_resolved": "0.95 eV"}}}, "no_result": "The band edges of bulk GeSb₄Te₇ couldn't be calculated, so no DFT was run on the interface. The electrons did not reach self-consistency.", "run_times": ["structure search with the learned potential PET-MAD and D3 (132 atoms): 195 s on 16 vCPUs (AMD EPYC).", "r²SCAN+rVV10 potentials and edges of a bulk crystal in our DFT code, 2 runs (6 to 12 atoms): 5 to 17 s each on 16 vCPUs (AMD EPYC).", "HSE06 band edges of a bulk crystal in our DFT code, 2 runs (6 to 12 atoms): 9 to 36 s each on 16 vCPUs (AMD EPYC)."]}